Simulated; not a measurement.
{"formula": "LaGdZr2O7", "space_group": "Imma", "property": "magnetic ground state among collinear orders", "method": {"name": "r²SCAN", "program": "dft", "known_error": "On compounds whose moments are Gd's in our tests, it told rightly whether a magnet has a net moment or is an antiferromagnet in 74 of 88, and gave a net moment to 14 of the 68 antiferromagnets. Its competing phases and elements may have used any of our builds. Put on one zero, their energies agreed within 0.13 meV per atom in nine of ten, but about one magnetic run in fifty ended in another state."}, "notes": ["The moments are spins alone, and a site's is that within a sphere whose radius is about 0.4 of its atom's shortest bond.", "The gap in r²SCAN is typically 20 to 30% too narrow, by our tests."], "caution": "Some of these results are doubtful; see the notes after them.", "values": {"magnetic_order": "antiferromagnetic", "kind_of_order_is_decided_in_this_method": true, "net_moment_μB_per_formula_unit": 0.0, "site_moments_μB": {"Gd": [6.85, -6.85]}, "list_of_orders": [{"order": "spins opposed in all of the Gd–Gd pairs at 3.78 Å and none at 6.55 Å", "energy_meV_per_magnetic_atom": -1.1}, {"order": "spins opposed in all of the Gd–Gd pairs at 3.78 Å and half at 6.55 Å", "energy_meV_per_magnetic_atom": -1.1}, {"order": "the ground state's order (spins opposed in all of the Gd–Gd pairs at 3.78 Å and all at 6.55 Å)", "energy_meV_per_magnetic_atom": -1.0}, {"order": "spins opposed in half of the Gd–Gd pairs at 3.78 Å and half at 6.55 Å", "energy_meV_per_magnetic_atom": -0.6}, {"order": "parallel spins", "energy_meV_per_magnetic_atom": 0}]}, "structure": {"cell": {"a": 7.564, "b": 7.556, "c": 10.703}, "sites": [["La", "4a", 0, 0, 0], ["Gd", "4c", 0.25, 0.25, 0.25], ["Zr", "4b", 0, 0, 0.5], ["Zr", "4d", 0.25, 0.25, 0.75], ["O", "4e", 0, 0.25, 0.1337], ["O", "4e", 0, 0.25, 0.4158], ["O", "4e", 0, 0.25, 0.8339], ["O", "16j", 0.2082, 0.0387, 0.6265]], "relaxed_in": "r²SCAN", "starting_structure": "a guess, made by putting other elements into another crystal's structure, and relaxing or resizing it with learned potentials"}, "ground_state": {"method": "r²SCAN", "program": "dft", "energy_above_hull_meV_per_atom": 12}, "notes_on_the_results": {"notes": ["By their coarse meshes of k-points, the list's energies can be several meV off.", "Spins are opposed in all of the Gd–Gd pairs at 3.78 Å. The spins form alternating (101) layers, 3.1 Å apart.", "This is the lowest state found from seven collinear starts. The list's distances and energies, per Gd, are from rougher runs with fewer k-points, on the structure relaxed from parallel spins. With the full k-points, and relaxed only where that promised a gain, this state lies 1.0 meV per Gd below parallel spins. Relaxing this order promised next to no gain, so its structure is the one to which the parallel start relaxed. The list leaves out further states, from 0.0 up."]}}